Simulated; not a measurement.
{"material": "R-3m Bi₂Te₃(0001) on R-3m B(10-11)", "family": "junctions of semiconductors and insulators", "design": {"substrate": "B", "film": "Bi2Te3", "fit": 1}, "method": "One abrupt interface between two stoichiometric slabs in vacuum, at 0 K, with the film strained to the substrate. Indices are on the axes of each space group's standard setting. Each crystal was relaxed beforehand in r²SCAN+rVV10 in VASP. The learned potential PET-MAD ranked its faces and endings, and with D3 chose the arrangement, and but for magnetic metals and some other magnets set the film's thinning and inner displacements and each slab's far face, which DFT holds as they are. r²SCAN+rVV10 in our DFT code (PAW, 480 eV, dipole correction) relaxed up to 6 Å on each side of the interface, and the same atoms of each slab alone, for up to three pairs of endings. The values are those of the pair with the highest work of separation less the cost of its two cuts, which is the potential's less what the bare slabs gain in DFT. Band edges are those of the unstrained bulk crystals in HSE06, plus any spin–orbit shift, lined up by the atoms' potentials in each slab's middle, and followed to the interface along any field there. The spin–orbit shifts of Bi₂Te₃ are HSE06's own, on that build. They're how far the whole zone's edges move, against the mean potential, when the coupling is turned on.", "check_against_measurements": {"summary": "The valence offsets were compared with published measurements on 103 pairs, whatever face was measured, and the conduction offsets on 40, many of them derived from measured gaps. They were 0.91 and 0.93 eV off (root mean square). Half of the valence offsets were within 0.38 eV, but 19 missed by over 1 eV, and the worst by 3.9 eV. Sorted afterwards, those with a face that is said to be made neutral by a partly filled plane, or with a warning of a field, did no better than predicting no change, and those with a gap of over 6 eV were about 1.2 eV off. The work and the dipole are unchecked. About a fifth of the library was added after this comparison: most of its magnets, ordered alloys and semimetals, every crystal of over 24 atoms, and those with Pr, Nd or a noble gas.", "properties": {"valence offset": {"bar": "missed, with a mean error in a change of 0.92 eV, against a bar of 0.35 and 1.76 for predicting no change", "least_change_taken_as_resolved": "0.95 eV"}, "conduction offset": {"bar": "missed, with a mean error in a change of 0.70 eV, against a bar of 0.35 and 1.42 for predicting no change", "least_change_taken_as_resolved": "0.95 eV"}}}, "known_limit": "Our DFT code often warns that a k-mesh, which is shifted off Γ, lacks the crystal's symmetry. For 107 bulk crystals with that warning, the HSE06 gaps were within 0.1 eV of VASP's. Its effect on the slabs is untested.", "warnings": ["Nothing tests how far the two crystals would react in time, or whether this interface could be grown. Other faces, endings or oxygen contents can give very different values."], "caution": "Some of these results are doubtful; see the notes after them.", "substrate": {"formula": "B", "space_group": "R-3m", "lattice_lengths_A": [4.896, 4.896, 12.508], "face": "(10-11)", "cells_in_the_ending": 1, "outer_planes_before_relaxing": "B₂, B₂ at 0.6 Å, B₄ at 1.5 Å, B₂ at 2.4 Å", "hse06_gap_eV": 2.05, "r2scan_rvv10_gap_without_spin_orbit_coupling_eV": 1.59, "spin_orbit_coupling_included": false, "bare_ionisation_energy_eV": null, "bare_electron_affinity_eV": null}, "film": {"formula": "Bi2Te3", "space_group": "R-3m", "lattice_lengths_A": [4.393, 4.393, 31.582], "face": "(0001)", "cells_in_the_ending": 1, "outer_planes_before_relaxing": "Te, Bi at 1.7 Å", "on_the_relaxed_bare_face": "each element's outermost atom lies at a depth of 0.0 Å for Te and 1.7 Å for Bi", "note": "The lattice lengths are the unstrained crystal's, and the bare levels the strained film's.", "hse06_gap_eV": 0.08, "r2scan_rvv10_gap_without_spin_orbit_coupling_eV": 0.72, "spin_orbit_coupling_included": true, "bare_ionisation_energy_eV": 5.27, "bare_electron_affinity_eV": 5.19}, "fit": "4 cells of Bi₂Te₃(0001) on 3 of B(10-11), with [11-20] along [2-31-1], in 64.7 Å² and 204 atoms; the film is strained by +0.2% and −3.5% in the plane and +1.9% along its normal", "values": {"valence_offset_eV": null, "conduction_offset_eV": null, "work_of_separation_J_per_m2": null, "shortest_distance_across_A": 2.21, "interface_dipole_eV": null, "alignment": null}, "standard_errors": {}, "definitions": {"valence_offset_eV": "The film's valence edge less the substrate's.", "conduction_offset_eV": "The film's conduction edge less the substrate's.", "work_of_separation_J_per_m2": "The energy to part the interface into two relaxed slabs, with the film still strained.", "shortest_distance_across_A": "The shortest distance between an atom of the substrate and one of the film.", "interface_dipole_eV": "How far joining raises the film's levels against the substrate's, from where a common vacuum level puts them."}, "search": ["B ends, before relaxing and in one cell of its face, in B₂, B₂ at 0.6 Å, B₄ at 1.5 Å, B₂ at 2.4 Å", "Bi₂Te₃ ends, before relaxing and in one cell of its face, in Te, Bi at 1.7 Å"], "other_endings": [], "bonding": "shortest distance across 2.21 Å (Te–B, the film's atom first); contacts within 1.17 times their covalent radii and 0.7 Å of both atoms' shortest: Te–B 7.7 per nm² at 2.21–2.36 Å, Bi–B 1.5 per nm² at 2.36 Å", "structure": {"cell_A": [[-7.344, -4.403, 0.0], [7.344, -4.403, 0.0], [0.0, 0.0, 60.48]], "symbols": "B B B B B B B B B B B B B B B B B B B B B B B B B B B B B B B B B B B B B B B B B B B B B B B B B B B B B B B B B B B B B B B B B B B B B B B B B B B B B B B B B B B B B B B B B B B B B B B B B B B B B B B B B B B B B B B B B B B B B B B B B B B B B B B B B B B B B B B B B B B B B B B B Te Bi Te Bi Te Te Bi Te Bi Te Te Bi Te Bi Te Te Bi Te Bi Te Te Bi Te Bi Te Te Bi Te Bi Te Te Bi Te Bi Te Te Bi Te Bi Te Te Bi Te Bi Te Te Bi Te Bi Te Te Bi Te Bi Te Te Bi Te Bi Te", "substrate_atoms": 144, "positions_from_the_learned_potential_A": [[0.0, -3.33, 7.24], [0.0, -1.73, 7.29], [-1.55, -2.52, 7.68], [-3.35, -2.52, 7.68], [-0.89, -4.0, 8.54], [0.89, -4.0, 8.54], [3.32, -5.49, 8.6], [-0.87, -1.09, 8.6], [-3.45, -2.56, 9.47], [-1.44, -2.56, 9.47], [-0.0, -3.49, 9.95], [-0.0, -1.71, 10.04], [-2.45, -2.04, 11.07], [4.9, -4.64, 11.17], [3.45, -5.58, 11.65], [-1.0, -1.18, 11.65], [-3.32, -2.65, 12.5], [-1.58, -2.65, 12.5], [0.87, -4.16, 12.58], [-0.87, -4.16, 12.58], [-1.0, -1.22, 13.42], [3.45, -5.63, 13.42], [-2.45, -2.17, 13.93], [4.9, -4.78, 14.02], [-0.0, -0.66, 15.07], [-2.45, -3.28, 15.16], [1.0, -4.22, 15.67], [-1.0, -4.22, 15.67], [-0.87, -1.29, 16.51], [3.32, -5.69, 16.51], [-1.58, -2.79, 16.59], [-3.32, -2.79, 16.59], [-1.0, -4.26, 17.44], [1.0, -4.26, 17.44], [-0.0, -0.8, 17.91], [-2.45, -3.41, 18.03], [-0.01, -3.74, 19.06], [-0.02, -1.95, 19.1], [-1.44, -2.87, 19.65], [1.44, -2.88, 19.57], [-0.86, -4.33, 20.55], [0.88, -4.33, 20.5], [3.33, -5.89, 20.62], [-0.86, -1.43, 20.54], [1.58, -2.89, 21.32], [-1.53, -2.88, 21.42], [0.06, -3.67, 21.91], [0.12, -1.95, 21.88], [4.9, -3.33, 7.24], [-2.45, -6.13, 7.29], [3.34, -2.52, 7.68], [1.55, -2.52, 7.68], [4.01, -4.0, 8.54], [5.78, -4.0, 8.54], [0.88, -1.09, 8.6], [-3.32, -5.49, 8.6], [1.44, -2.56, 9.47], [3.46, -2.56, 9.47], [4.9, -3.49, 9.95], [-2.45, -6.11, 10.04], [2.45, -2.04, 11.07], [-4.9, -4.64, 11.17], [1.0, -1.18, 11.65], [-3.45, -5.58, 11.65], [1.58, -2.65, 12.5], [3.32, -2.65, 12.5], [5.77, -4.16, 12.58], [4.03, -4.16, 12.58], [-3.45, -5.63, 13.42], [1.0, -1.22, 13.42], [2.45, -2.17, 13.93], [-4.9, -4.78, 14.02], [-2.45, -5.07, 15.07], [2.45, -3.28, 15.16], [5.9, -4.22, 15.67], [3.89, -4.22, 15.67], [-3.32, -5.69, 16.51], [0.87, -1.29, 16.51], [3.32, -2.79, 16.59], [1.58, -2.79, 16.59], [3.89, -4.26, 17.44], [5.9, -4.26, 17.44], [-2.45, -5.21, 17.93], [2.45, -3.41, 18.02], [4.9, -3.74, 19.07], [-2.45, -6.33, 19.16], [3.48, -2.9, 19.64], [-1.03, -7.25, 19.65], [4.04, -4.37, 20.54], [5.77, -4.33, 20.52], [0.9, -1.45, 20.43], [-3.34, -5.88, 20.57], [-0.92, -7.3, 21.41], [3.35, -2.93, 21.41], [4.9, -3.78, 21.96], [-2.48, -6.46, 22.0], [-4.89, -3.33, 7.24], [2.45, -6.13, 7.29], [0.9, -6.93, 7.68], [-0.9, -6.92, 7.68], [-5.79, -4.0, 8.54], [-4.01, -4.0, 8.54], [-1.57, -5.49, 8.6], [1.57, -5.49, 8.6], [-1.0, -6.97, 9.47], [1.01, -6.97, 9.47], [-4.9, -3.49, 9.95], [2.45, -6.11, 10.04], [0.0, -6.44, 11.07], [0.0, -4.64, 11.17], [-1.44, -5.58, 11.65], [1.44, -5.58, 11.65], [-0.87, -7.05, 12.5], [0.87, -7.05, 12.5], [-4.03, -4.16, 12.58], [-5.77, -4.16, 12.58], [1.44, -5.63, 13.42], [-1.44, -5.63, 13.42], [0.0, -6.57, 13.93], [-0.0, -4.78, 14.02], [2.45, -5.07, 15.07], [-0.0, -7.68, 15.16], [-3.89, -4.22, 15.67], [-5.9, -4.22, 15.67], [1.58, -5.69, 16.51], [-1.58, -5.69, 16.51], [0.87, -7.2, 16.59], [-0.87, -7.2, 16.59], [-5.9, -4.26, 17.44], [-3.89, -4.26, 17.44], [2.45, -5.21, 17.93], [0.0, -7.8, 18.02], [-4.89, -3.72, 19.04], [2.47, -6.32, 19.16], [1.01, -7.24, 19.59], [-3.46, -2.89, 19.66], [-5.79, -4.33, 20.4], [-4.06, -4.38, 20.51], [-1.58, -5.83, 20.61], [1.57, -5.84, 20.59], [-3.37, -2.97, 21.43], [0.88, -7.3, 21.34], [-5.02, -3.85, 21.87], [2.42, -6.54, 21.98], [-3.41, -2.64, 53.24], [2.74, -4.84, 51.5], [1.56, -7.04, 49.4], [-3.3, -2.64, 47.33], [2.85, -4.84, 45.58], [1.54, -7.05, 42.51], [0.34, -4.85, 40.75], [2.8, -4.85, 38.67], [1.6, -7.04, 36.6], [0.4, -4.84, 34.85], [2.76, -4.85, 31.78], [1.57, -7.05, 30.02], [-3.37, -2.64, 27.99], [2.51, -6.22, 24.28], [-6.35, -4.93, 23.43], [0.26, -0.44, 53.24], [-0.93, -7.04, 51.5], [5.23, -4.84, 49.4], [0.37, -0.44, 47.33], [-0.82, -7.04, 45.58], [5.21, -4.85, 42.51], [4.01, -2.65, 40.75], [-0.87, -7.05, 38.67], [5.27, -4.84, 36.6], [4.07, -2.64, 34.85], [-0.91, -7.05, 31.78], [5.24, -4.85, 30.02], [0.46, -0.41, 27.95], [-1.15, -7.19, 25.93], [5.03, -4.89, 23.93], [0.26, -4.84, 53.24], [-0.93, -2.64, 51.5], [-2.11, -4.84, 49.4], [0.37, -4.84, 47.33], [-0.82, -2.64, 45.58], [-2.13, -4.85, 42.51], [-3.33, -2.65, 40.75], [-0.87, -2.65, 38.67], [-2.07, -4.84, 36.6], [-3.27, -2.64, 34.85], [-0.91, -2.65, 31.78], [-2.11, -4.85, 30.02], [0.44, -4.88, 27.83], [-0.84, -2.62, 26.46], [-2.72, -5.41, 24.0], [3.93, -2.64, 53.24], [-4.6, -4.84, 51.5], [1.56, -2.64, 49.4], [4.05, -2.64, 47.33], [-4.5, -4.84, 45.58], [1.54, -2.65, 42.51], [0.34, -0.44, 40.75], [-4.54, -4.85, 38.67], [1.6, -2.64, 36.6], [0.4, -0.44, 34.85], [-4.58, -4.85, 31.78], [1.57, -2.65, 30.02], [4.09, -2.65, 27.95], [2.26, -2.52, 25.14], [0.24, -4.48, 23.94]], "relaxed_positions_A": [[0.0, -3.33, 7.24], [0.0, -1.73, 7.29], [-1.55, -2.52, 7.68], [-3.35, -2.52, 7.68], [-0.89, -4.0, 8.54], [0.89, -4.0, 8.54], [3.32, -5.49, 8.6], [-0.87, -1.09, 8.6], [-3.45, -2.56, 9.47], [-1.44, -2.56, 9.47], [-0.0, -3.49, 9.95], [-0.0, -1.71, 10.04], [-2.45, -2.04, 11.07], [4.9, -4.64, 11.17], [3.45, -5.58, 11.65], [-1.0, -1.18, 11.65], [-3.32, -2.65, 12.5], [-1.58, -2.65, 12.5], [0.87, -4.16, 12.58], [-0.87, -4.16, 12.58], [-1.0, -1.22, 13.42], [3.45, -5.63, 13.42], [-2.45, -2.17, 13.93], [4.9, -4.78, 14.02], [0.0, -0.66, 15.07], [-2.45, -3.28, 15.16], [1.0, -4.22, 15.67], [-1.0, -4.22, 15.67], [-0.87, -1.29, 16.51], [3.32, -5.69, 16.51], [-1.58, -2.79, 16.59], [-3.32, -2.79, 16.59], [-1.0, -4.26, 17.44], [1.0, -4.26, 17.44], [-0.01, -0.8, 17.93], [-2.45, -3.42, 18.04], [-0.02, -3.71, 19.09], [-0.02, -1.93, 19.14], [-1.44, -2.85, 19.69], [1.43, -2.88, 19.61], [-0.87, -4.3, 20.58], [0.88, -4.32, 20.54], [3.33, -5.86, 20.65], [-0.85, -1.41, 20.59], [1.58, -2.88, 21.38], [-1.52, -2.86, 21.47], [0.05, -3.67, 21.94], [0.13, -1.95, 21.95], [4.9, -3.33, 7.24], [-2.45, -6.13, 7.29], [3.34, -2.52, 7.68], [1.55, -2.52, 7.68], [4.01, -4.0, 8.54], [5.78, -4.0, 8.54], [0.88, -1.09, 8.6], [-3.32, -5.49, 8.6], [1.44, -2.56, 9.47], [3.46, -2.56, 9.47], [4.9, -3.49, 9.95], [-2.45, -6.11, 10.04], [2.45, -2.04, 11.07], [-4.9, -4.64, 11.17], [1.0, -1.18, 11.65], [-3.45, -5.58, 11.65], [1.58, -2.65, 12.5], [3.32, -2.65, 12.5], [5.77, -4.16, 12.58], [4.03, -4.16, 12.58], [-3.45, -5.63, 13.42], [1.0, -1.22, 13.42], [2.45, -2.17, 13.93], [-4.9, -4.78, 14.02], [-2.45, -5.07, 15.07], [2.45, -3.28, 15.16], [5.9, -4.22, 15.67], [3.89, -4.22, 15.67], [-3.32, -5.69, 16.51], [0.87, -1.29, 16.51], [3.32, -2.79, 16.59], [1.58, -2.79, 16.59], [3.89, -4.26, 17.44], [5.9, -4.26, 17.44], [-2.45, -5.21, 17.94], [2.45, -3.42, 18.04], [4.91, -3.71, 19.11], [-2.44, -6.31, 19.19], [3.48, -2.89, 19.68], [-1.02, -7.25, 19.69], [4.04, -4.34, 20.58], [5.78, -4.31, 20.56], [0.91, -1.44, 20.5], [-3.34, -5.85, 20.61], [-0.91, -7.28, 21.46], [3.36, -2.91, 21.45], [4.91, -3.75, 21.99], [-2.48, -6.44, 22.04], [-4.89, -3.33, 7.24], [2.45, -6.13, 7.29], [0.9, -6.93, 7.68], [-0.9, -6.92, 7.68], [-5.79, -4.0, 8.54], [-4.01, -4.0, 8.54], [-1.57, -5.49, 8.6], [1.57, -5.49, 8.6], [-1.0, -6.97, 9.47], [1.01, -6.97, 9.47], [-4.9, -3.49, 9.95], [2.45, -6.11, 10.04], [0.0, -6.44, 11.07], [0.0, -4.64, 11.17], [-1.44, -5.58, 11.65], [1.44, -5.58, 11.65], [-0.87, -7.05, 12.5], [0.87, -7.05, 12.5], [-4.03, -4.16, 12.58], [-5.77, -4.16, 12.58], [1.44, -5.63, 13.42], [-1.44, -5.63, 13.42], [0.0, -6.57, 13.93], [0.0, -4.78, 14.02], [2.45, -5.07, 15.07], [0.0, -7.68, 15.16], [-3.89, -4.22, 15.67], [-5.9, -4.22, 15.67], [1.58, -5.69, 16.51], [-1.58, -5.69, 16.51], [0.87, -7.2, 16.59], [-0.87, -7.2, 16.59], [-5.9, -4.26, 17.44], [-3.89, -4.26, 17.44], [2.46, -5.2, 17.94], [0.0, -7.82, 18.03], [-4.88, -3.7, 19.07], [2.46, -6.31, 19.19], [1.02, -7.25, 19.63], [-3.46, -2.88, 19.69], [-5.77, -4.32, 20.45], [-4.04, -4.35, 20.55], [-1.58, -5.82, 20.64], [1.57, -5.83, 20.61], [-3.37, -2.93, 21.47], [0.89, -7.29, 21.4], [-5.0, -3.81, 21.91], [2.43, -6.5, 22.03], [-3.47, -2.61, 53.27], [2.69, -4.81, 51.53], [1.51, -7.01, 49.43], [-3.35, -2.6, 47.36], [2.8, -4.81, 45.61], [1.49, -7.02, 42.54], [0.29, -4.81, 40.78], [2.75, -4.81, 38.71], [1.55, -7.01, 36.63], [0.35, -4.81, 34.88], [2.71, -4.81, 31.81], [1.51, -7.01, 30.05], [-3.38, -2.61, 28.06], [2.51, -6.13, 24.36], [-6.3, -4.95, 23.52], [0.21, -0.4, 53.27], [-0.98, -7.01, 51.53], [5.18, -4.81, 49.43], [0.32, -0.4, 47.36], [-0.87, -7.01, 45.61], [5.16, -4.81, 42.54], [3.96, -2.61, 40.78], [-0.92, -7.01, 38.71], [5.22, -4.81, 36.63], [4.02, -2.6, 34.88], [-0.96, -7.02, 31.81], [5.19, -4.81, 30.05], [0.42, -0.36, 27.97], [-1.17, -7.13, 25.9], [5.09, -4.89, 23.98], [0.21, -4.81, 53.27], [-0.98, -2.6, 51.53], [-2.16, -4.81, 49.43], [0.32, -4.81, 47.36], [-0.87, -2.6, 45.61], [-2.18, -4.81, 42.54], [-3.38, -2.61, 40.78], [-0.92, -2.61, 38.71], [-2.13, -4.81, 36.63], [-3.32, -2.6, 34.88], [-0.96, -2.61, 31.81], [-2.16, -4.81, 30.05], [0.4, -4.87, 27.88], [-0.8, -2.6, 26.43], [-2.82, -5.39, 24.04], [3.88, -2.61, 53.27], [-4.65, -4.81, 51.53], [1.51, -2.6, 49.43], [3.99, -2.6, 47.36], [-4.55, -4.81, 45.61], [1.49, -2.61, 42.54], [0.29, -0.41, 40.78], [-4.59, -4.81, 38.71], [1.55, -2.6, 36.63], [0.35, -0.4, 34.88], [-4.63, -4.81, 31.81], [1.51, -2.61, 30.05], [4.04, -2.62, 27.9], [2.23, -2.72, 25.25], [0.1, -4.58, 23.96]], "largest_force_eV_per_A": 0.052}, "notes_on_the_results": {"warnings": ["The slab of B carries a field. The values are less sure for that.", "Alone, the slab of B has states deep in its gap, as a face that isn't fully reconstructed does. Its bare levels, the dipole and the work may therefore be far from a real surface's, and so may the line-up where the crystals hardly bond.", "Spin–orbit coupling may close or invert Bi₂Te₃'s gap, so its edges may be out by a few tenths of an eV.", "The joined cell has rearranged, moving an atom of Te in Bi₂Te₃ by 2.5 Å, and another search could end elsewhere.", "The crystals have begun to react or mix, and the values include that. These atoms have lost at least half of their shortest bonds to their own crystal, and are bonded to the other: 1 Bi of Bi₂Te₃ (from Te to B).", "The comparison with measurements had no search of the whole zone, and took every spin–orbit shift from r²SCAN, so it doesn't test how the edges of Bi₂Te₃ are found here."], "why_null": "Values of bare_ionisation_energy_eV, bare_electron_affinity_eV, work_of_separation_J_per_m2, interface_dipole_eV, valence_offset_eV, conduction_offset_eV and alignment that aren't known to be sound are left out."}, "run_times": ["structure search with the learned potential PET-MAD and D3 (204 atoms): 383 s on 16 vCPUs (AMD EPYC).", "r²SCAN+rVV10 potentials and edges of a bulk crystal in our DFT code, 2 runs (5 to 12 atoms): 4 to 7 s each on 16 vCPUs (AMD EPYC).", "HSE06 band edges of a bulk crystal in our DFT code, 2 runs (5 to 12 atoms): 7 to 10 s each on 16 vCPUs (AMD EPYC, Intel Xeon).", "r²SCAN+rVV10 relaxation of a slab in our DFT code, 3 runs (60 to 204 atoms): 54 to 620 s each on 16 vCPUs (AMD EPYC, Intel Xeon).", "r²SCAN+rVV10 single point of a slab in our DFT code, 3 runs (60 to 204 atoms): 103 to 632 s each on 16 vCPUs (Intel Xeon).", "HSE06 band edges of B, at listed points and over the zone, in our DFT code (12 atoms): 10 s on 16 vCPUs (AMD EPYC).", "HSE06 band edges of Bi₂Te₃, at listed points and over the zone, in our DFT code (5 atoms): 14 s on 16 vCPUs (AMD EPYC).", "HSE06 band edges of Bi₂Te₃ over the zone, without and with spin–orbit coupling, each started from r²SCAN, in our DFT code (5 atoms): 174 s on 16 vCPUs (Intel Xeon)."]}